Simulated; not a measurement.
{"formula": "FrHgF4", "space_group": "C2/c", "property": "band gap", "method": {"name": "HSE06, without phonons or spin–orbit coupling, but for the values that name the coupling", "program": "dft", "known_error": "We have no test on such magnets, and in our tests on 44 magnetic insulators of 3d metals HSE06 missed the measured gap by 0.7 eV on average."}, "notes": ["Whether the gap is direct is judged in the zone of the magnetic cell, which is twice as large as the crystal's primitive cell and folds its bands.", "That is with the moments along c, and is only an estimate, since a magnet's band edges may be other states in the two methods.", "The remaining notes are on the crystal's structure and ground state.", "Nearly all the compounds of Fr from which the hull is built are copies of like elements' compounds, so a missing competing phase is likelier than usual.", "r²SCAN can choose the wrong magnetic order, or give one to a crystal that really has none."], "caution": "The crystal's structure or ground state is in some doubt; see the notes after the results.", "structure": {"cell": {"a": 14.387, "b": 6.296, "c": 6.008, "beta": 113.63}, "sites": [["Fr", "4e", 0, 0.2278, 0.25], ["Hg", "4c", 0.25, 0.25, 0], ["F", "8f", 0.1032, 0.3416, 0.8135], ["F", "8f", 0.1963, -0.0405, 0.689]], "relaxed_in": "r²SCAN", "starting_structure": "a guess, made by putting other elements into another crystal's structure, with its cell estimated from like compounds, by learned potentials and a fit to DFT's volumes"}, "values": {"band_gap_eV": 2.1, "gap_type": "indirect, but nearly direct", "least_direct_gap_eV": 2.12, "band_gap_with_spin_orbit_eV": 2.06, "sizes_of_the_largest_moments_within_atomic_spheres_μB": {"Hg": 0.35, "F": 0.17}}, "ground_state": {"method": "r²SCAN", "program": "dft", "energy_above_hull_meV_per_atom": 0, "band_gap_eV": 0.85, "band_gap_with_spin_orbit_eV": 0.81, "magnetic_order": "antiferromagnetic"}, "notes_on_the_results": {"notes": ["The gap with spin–orbit coupling is HSE06's, less the 0.04 eV that the coupling takes from the gap in r²SCAN on this structure.", "The remaining notes are on the crystal's structure and ground state.", "The crystal's relaxation moved far from the starting structure."]}, "run_times": {"this_property": ["HSE06 single point with band energies (24 atoms, 8 k-points, bands at 4 k-points, spin-polarised): 92 s on 32 vCPUs (Intel Xeon)."]}}